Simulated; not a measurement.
{"property": "ideal tensile strength", "host": "Cu", "host_structure": "fcc", "load": "tension along [1 1 0]", "guest": "Ag on 1 of 16 Cu sites", "cell": "Cu15Ag", "series": ["The ideal strength of fcc Cu in tension along [1 1 0], with a guest on 1 of 16 Cu sites", "The ideal strength of fcc Cu in tension along [1 1 0], by its share of Ag on Cu sites"], "definition": "The crystal is stretched along [1 1 0], which is z, with its atoms and the other five stresses relaxed. The x axis is along [0 0 1]. The guests form an ordered, neutral superlattice, whether or not so much would dissolve. Its planes of guests can set the peak, so a random solution's strength may be quite different. The ideal strength is the first peak of the true stress against the engineering strain, along a path that keeps the cell's periodicity and the symmetry that the load leaves. It is an upper bound for a crystal with no defects, and real ones usually fail far below it.", "method": "r²SCAN, PBEsol and RPBE each relaxed the crystal and followed its own path, in VASP 6.6.1 (a patched build), in a cell of 16 atoms with 729 k-points and Methfessel–Paxton smearing of 0.5 eV. All values are from plane waves to 600 eV and the PAW datasets Cu_GW and Ag_sv_GW. Stresses were corrected for the basis's Pulay stress. An optimiser of ours relaxed whatever the load's symmetry leaves free, until what was left should change the stress by about 1% or 0.02 GPa, though a point, even the peak, can be some 6% high where the crystal is about to give way. The highest point was then nudged, within that symmetry, and relaxed again more tightly. A fall of under 2% or 0.12 GPa isn't counted as a peak. The peak is the highest calculated point, so its strain can be off by half a step, and its stress can be about 2% low. The runs had no spin. With no load, the cell was also relaxed from a shake, which found nothing over 0.015 eV lower. The pure host's path, on its own usual k-mesh, was tested near its highest stress, and further back if it was unstable there. The test took the phonons by finite displacements (Phonopy), at the 32 wavevectors of a supercell of 32 atoms with 288 k-points, and long waves in every direction from the elastic constants under that stress. It misses instabilities at other wavevectors, and any that has healed by that strain. Wavevectors are in the conventional cell's reciprocal vectors. There is no spin–orbit coupling, zero-point motion or temperature.", "known_errors": "Values of this sort haven't been checked against measurements. In a sample of cases, a finer k-mesh with less smearing moved most peaks by under 1%, but several metals' by up to 7%. Where a curve pauses, the mesh can also decide whether that pause counts as the first peak, and so change the value severalfold. Single points in a second code, our DFT code, on the same structures gave most peak stresses within 2%, and all over 1 GPa within 6%. A metal's first slope is less certain than its peak. In tests of a metal with a guest, the finer mesh moved changes from the pure host of under 20% by up to 2 percentage points, so a smaller change means little.", "peak_stress_GPa": {"r2SCAN": 4.79, "PBEsol": 5.05, "RPBE": 3.95}, "agreement": "The methods span 1.1 GPa, or 24% of their mean size.", "strain_at_the_peak_percent": {"r2SCAN": 7.5, "PBEsol": 7.5, "RPBE": 7.5}, "how_the_path_ends": {"r2SCAN, PBEsol and RPBE": "The stress passes through a smooth peak."}, "earlier_instability": "Whether a distortion that the path forbids sets in earlier wasn't tested. In r²SCAN, in the pure host, no tested phonon or long wave is clearly unstable at a strain of 6.2%, where the stress is 98% of its highest.", "pure_host_peak_stress_on_the_same_k_points_GPa": {"r2SCAN": 5.43, "PBEsol": 5.67, "RPBE": 4.43}, "change_from_the_pure_host_percent": {"r2SCAN": -11.9, "PBEsol": -11.0, "RPBE": -10.9}, "agreement_on_the_change": "The methods agree on the sign. They span 1 percentage points, or 9% of their mean size.", "unstrained_crystal": {"space_group": "Im-3m (229)", "conventional_cell_to_which_the_indices_refer_as_a_mean_over_the_supercell": {"r2SCAN": {"a_ang": 3.614}, "PBEsol": {"a_ang": 3.601}, "RPBE": {"a_ang": 3.713}}, "volume_that_the_guest_adds_good_to_about_1_r2SCAN_ang3": 6.3, "structure_r2SCAN": {"cell_ang": [[3.614, 0.0, 5.111], [3.614, -5.111, 0.0], [3.614, 5.111, 0.0]], "atoms_ang": ["Cu 1.841 1.302 1.302", "Cu 3.614 2.555 2.555", "Cu 5.387 3.809 3.809", "Cu 1.841 -1.302 1.302", "Cu 3.614 0.000 2.508", "Cu 5.455 1.302 3.809", "Cu 3.614 2.508 0.000", "Cu 3.614 -2.555 2.555", "Cu 5.455 -1.302 3.809", "Cu 3.614 0.000 0.000", "Cu 5.387 1.302 1.302", "Cu 5.387 -3.809 3.809", "Cu 3.614 -2.508 0.000", "Cu 5.387 -1.302 1.302", "Cu 7.228 0.000 2.603", "Ag 0.000 0.000 0.000"]}}, "path_r2SCAN": {"columns": ["strain_percent", "stress_GPa", "energy_meV_per_atom", "volume_change_percent", "strain_along_x_percent", "strain_along_y_percent", "the_Cu–Cu_bond_that_stretches_most_ang"], "rows": ["0.0 | 0.0 | 0.0 | 0.0 | 0.0 | 0.0 | 2.508", "1.0 | 1.34 | 0.5 | 0.3 | -0.8 | 0.1 | 2.537", "2.5 | 2.85 | 2.9 | 0.7 | -2.1 | 0.4 | 2.582", "5.0 | 4.41 | 9.6 | 1.2 | -4.4 | 0.8 | 2.659", "6.2 | 4.7 | 13.6 | 1.3 | -5.7 | 1.2 | 2.702", "7.5 | 4.79 | 17.7 | 1.4 | -7.0 | 1.5 | 2.743", "8.1 | 4.74 | 19.8 | 1.5 | -7.7 | 1.7 | 2.764", "8.8 | 4.54 | 21.8 | 1.5 | -8.5 | 2.0 | 2.785", "10.0 | 4.04 | 25.4 | 1.4 | -10.2 | 2.6 | 2.827"]}, "path_PBEsol_strain_percent_and_stress_GPa": "0.0 0.01; 1.0 1.39; 2.5 2.99; 5.0 4.63; 6.2 4.95; 7.5 5.05; 8.8 4.87; 10.0 4.31", "path_RPBE_strain_percent_and_stress_GPa": "0.0 -0.01; 1.0 1.06; 2.5 2.35; 5.0 3.55; 6.2 3.85; 7.5 3.95; 8.8 3.8; 10.0 3.45", "at_the_highest_stress_r2SCAN": {"space_group": "Fmmm (69)", "stresses_xx_yy_zz_yz_xz_xy_GPa_tension_positive": [0.02, 0.02, 4.79, 0.0, 0.0, 0.0], "bonds_in_the_cell_with_their_lengths_unstrained_and_here_ang": ["2 Cu–Cu: 2.51 to 2.74", "4 Cu–Cu: 2.60 to 2.83", "4 Cu–Cu: 2.56 to 2.75", "4 Cu–Cu: 2.51 to 2.67", "2 Cu–Ag: 2.60 to 2.75", "2 Cu–Cu: 2.51 to 2.56", "4 Cu–Cu: 2.60 to 2.64", "7 more sets", "8 Cu–Cu: 2.56 to 2.52", "8 Cu–Cu: 2.60 to 2.55", "8 Cu–Cu: 2.51 to 2.46"], "structure": {"cell_ang": [[3.359, 0.0, 5.494], [3.359, -5.188, 0.0], [3.359, 5.188, 0.0]], "atoms_ang": ["Cu 1.723 1.322 1.415", "Cu 3.359 2.594 2.747", "Cu 4.996 3.866 4.079", "Cu 1.723 -1.322 1.415", "Cu 3.359 0.000 2.743", "Cu 5.082 1.322 4.079", "Cu 3.359 2.560 0.000", "Cu 3.359 -2.594 2.747", "Cu 5.082 -1.322 4.079", "Cu 3.359 0.000 0.000", "Cu 4.996 1.322 1.415", "Cu 4.996 -3.866 4.079", "Cu 3.359 -2.560 0.000", "Cu 4.996 -1.322 1.415", "Cu 6.718 0.000 2.751", "Ag 0.000 0.000 0.000"]}}, "run_times": ["r²SCAN relaxation of the crystal, in VASP, 2 runs (1 atoms): 19 to 227 s each on 16 vCPUs (AMD EPYC).", "r²SCAN relaxations of the crystal with its guest, in VASP (16 atoms): 964 s on 32 vCPUs (AMD EPYC).", "r²SCAN relaxations along the path, in VASP, 5 runs (16 atoms): 1,321 to 1,400 s each on 32 vCPUs (AMD EPYC, Intel Xeon).", "r²SCAN relaxations along the path, in VASP, 3 runs (1 atoms): 494 to 1,448 s each on 16 vCPUs (AMD EPYC).", "r²SCAN phonons and stiffness of the unstrained crystal, in VASP (32 atoms): 7,975 s on 32 vCPUs (AMD EPYC).", "r²SCAN phonons and stiffness of the strained crystal, in VASP (32 atoms): 3,327 s on 32 vCPUs (AMD EPYC).", "PBEsol relaxation of the crystal, in VASP (16 atoms): 214 s on 32 vCPUs (Intel Xeon).", "PBEsol relaxations along the path, in VASP, 3 runs (16 atoms): 633 to 1,478 s each on 32 vCPUs (AMD EPYC).", "PBEsol relaxation of the crystal, in VASP (1 atoms): 31 s on 16 vCPUs (AMD EPYC).", "PBEsol relaxations along the path, in VASP (1 atoms): 369 s on 16 vCPUs (AMD EPYC).", "RPBE relaxation of the crystal, in VASP (16 atoms): 330 s on 32 vCPUs (Intel Xeon).", "RPBE relaxations along the path, in VASP, 4 runs (16 atoms): 1,232 to 2,364 s each on 32 vCPUs (AMD EPYC, Intel Xeon).", "RPBE relaxation of the crystal, in VASP (1 atoms): 19 s on 16 vCPUs (AMD EPYC).", "RPBE relaxations along the path, in VASP (1 atoms): 271 s on 16 vCPUs (AMD EPYC)."]}